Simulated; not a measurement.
{"formula": "Y2Ni3ZnSn4", "space_group": "P-4m2", "property": "Bader charges", "method": {"name": "r²SCAN, with Bader's analysis of the density", "program": "our DFT code", "known_error": "In our tests on over 100 crystals, our DFT code's and VASP's mean charges of an element differed by 0.01 e in the median, and by about 0.3 e at most, in perchlorates, where our DFT code's match a calculation with all the electrons."}, "notes": ["Sites are numbered by element in the order of the structure's list, and are given only where an element's atoms differ by 0.05 e or more.", "A Bader charge is not an oxidation state: in a salt it's usually smaller, and in an alloy it also counts how the atoms share the space.", "Our own script averages the atoms' charges, and gives any maximum of the density on a bond between two like atoms of a non-metal or metalloid to those atoms.", "Electrons between the atoms, as in an electride, count as an atom's unless the density has a maximum there.", "The values leave out spin–orbit coupling."], "structure": {"cell": {"a": 4.299, "c": 10.597}, "sites": [["Y", "2g", 0, 0.5, 0.2503], ["Ni", "1a", 0, 0, 0], ["Ni", "2g", 0, 0.5, 0.6279], ["Zn", "1b", 0.5, 0.5, 0], ["Sn", "1c", 0.5, 0.5, 0.5], ["Sn", "1d", 0, 0, 0.5], ["Sn", "2g", 0, 0.5, 0.8597]], "relaxed_in": "r²SCAN", "starting_structure": "a guess, made by putting other elements into a known structure and scaling its cell"}, "values": {"mean_charges_e": {"Y": 1.7, "Ni": -0.7, "Zn": -0.08, "Sn": -0.3}, "charges_of_unlike_sites_e": {"Ni1": -0.5, "Ni2": -0.8, "Sn1": -0.06, "Sn2": -0.07, "Sn3": -0.54}, "mean_basin_volumes_Å3": {"Y": 16.9, "Ni": 17.1, "Zn": 16.4, "Sn": 23.6}}, "ground_state": {"method": "r²SCAN", "program": "our DFT code", "energy_above_hull_meV_per_atom": 53, "magnetic_order": "none"}, "run_times": {"this_property": ["Our DFT code, r²SCAN single point with Bader charges (10 atoms, 432 k-points): 53 s on 4 vCPUs (AMD EPYC)."]}}